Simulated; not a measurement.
{"material": "P4/mmm TiAl(110) on F-43m InSb(100)", "family": "metals on semiconductors and insulators", "design": {"substrate": "InSb", "film": "TiAl", "fit": 1}, "method": "One abrupt interface between two stoichiometric slabs in vacuum, at 0 K, with the film strained to the substrate. Indices are on the axes of each space group's standard setting. Each crystal was relaxed beforehand in r²SCAN+rVV10 in VASP. The learned potential PET-MAD ranked its faces and endings, and with D3 chose the arrangement, and but for magnetic metals and some other magnets set the film's thinning and inner displacements and each slab's far face, which DFT holds as they are. r²SCAN+rVV10 in our DFT code (PAW, 480 eV, dipole correction) relaxed up to 6 Å on each side of the interface, and the same atoms of each slab alone, for up to three pairs of endings. The values are those of the pair with the highest work of separation less the cost of its two cuts, which is the potential's. Band edges are those of the unstrained bulk crystals in HSE06, plus any spin–orbit shift, lined up by the atoms' potentials in each slab's middle, and followed to the interface along any field there. The spin–orbit shifts of InSb are HSE06's own, on that build. They're how far the whole zone's edges move, against the mean potential, when the coupling is turned on.", "check_against_measurements": {"summary": "The barriers were compared with published measurements on 249 pairs, whatever face was measured and with a pair's two barriers related by its measured gap, and were 0.45 eV off for electrons and 0.53 for holes (root mean square), with the largest misses on wide gaps. Their differences between two substrates under one metal beat predicting none, though for electrons only narrowly without the gaps of over 5 eV, but those between two metals on one substrate didn't: they were 0.44 eV off against 0.38, though 70% of those measured at 0.2 eV or more had the right sign. The works were compared with those of 62 pairs, mostly from liquid drops on ceramics or glass and then raised by 28% (the median by which the solid metals' calculated surface energies exceed their liquids' measured surface tensions), and were 0.76 J/m² too high on average, most of all on nitrides, SiC and diamond, and their differences were worse than predicting none (1.04 against 0.54 J/m²). The dipole is unchecked. Where two metals' barriers were calculated to differ by 0.65 eV or more, the measured difference was typically a third of that, so a ranking of metals is the calculation's, and may not hold in real contacts. The 25 electron barriers that were calculated at 0.6 eV or less, with 1.5 eV or more for holes, were 0.5 eV too low on average. About a fifth of the library was added after this comparison: most of its magnets, ordered alloys and semimetals, every crystal of over 24 atoms, and those with Pr, Nd or a noble gas. Eleven electron barriers with those metals, seven of them Cr's, were then 0.77 eV off, or 0.43 without Cr on BN, which was 2.2 eV too low. Three more were stopped unfinished.", "properties": {"electron barrier": {"bar": "missed, with an error in a change of substrate of 0.63 eV, against a bar of 0.40 and 1.31 for predicting no change", "least_change_taken_as_resolved": "0.65 eV"}, "hole barrier": {"bar": "missed, with an error in a change of substrate of 0.80 eV, against a bar of 0.40 and 1.71 for predicting no change", "least_change_taken_as_resolved": "0.8 eV"}}, "failed": {"a barrier's change between two metals on one substrate": "an error of 0.44 eV, against a bar of 0.40 and 0.38 for predicting no change", "work of separation": "an error in a change of 1.04 J/m², against a bar of 0.45 and 0.54 for predicting no change"}}, "known_limit": "Against measurements of liquid metals on crystals with a gap, this method's works of separation did worse than predicting no change. They are those of ideal, clean faces, and can be many times the measured ones, above all on diamond, SiC and nitrides. Our DFT code often warns that a k-mesh, which is shifted off Γ, lacks the crystal's symmetry. For 107 bulk crystals with that warning, the HSE06 gaps were within 0.1 eV of VASP's. Its effect on the slabs is untested.", "warnings": ["Nothing tests how far the two crystals would react in time, or whether this interface could be grown. Other faces, endings or oxygen contents can give very different values."], "caution": "Some of these results are doubtful; see the notes after them.", "substrate": {"formula": "InSb", "space_group": "F-43m", "lattice_lengths_A": [6.528, 6.528, 6.528], "face": "(100)", "cells_in_the_ending": 2, "outer_planes_before_relaxing": "In, Sb₂ at 1.6 Å", "on_the_relaxed_bare_face": "each element's outermost atom lies at a depth of 0.0 Å for In and 0.1 Å for Sb", "hse06_gap_eV": 0.06, "r2scan_rvv10_gap_without_spin_orbit_coupling_eV": 0.09, "spin_orbit_coupling_included": true, "bare_ionisation_energy_eV": 4.35, "bare_electron_affinity_eV": 4.29}, "film": {"formula": "TiAl", "space_group": "P4/mmm", "lattice_lengths_A": [2.806, 2.806, 4.061], "face": "(110)", "cells_in_the_ending": 1, "outer_planes_before_relaxing": "TiAl, TiAl at 2.0 Å", "on_the_relaxed_bare_face": "each element's outermost atom lies at a depth of 0.0 Å for Al and 0.0 Å for Ti", "note": "The lattice lengths are the unstrained crystal's, and the bare levels the strained film's.", "bare_work_function_eV": 4.05}, "fit": "5 cells of TiAl(110) on 4 of InSb(100), with [2-21] along [01-1], in 85.2 Å² and 116 atoms; the film is strained by +4.0% and +1.7% in the plane and −2.6% along its normal", "values": {"electron_barrier_eV": 0.04, "hole_barrier_eV": 0.02, "work_of_separation_J_per_m2": 1.68, "shortest_distance_across_A": 2.68, "interface_dipole_eV": -0.28}, "standard_errors": {"work_of_separation_J_per_m2": 0.13, "electron_barrier_eV": 0.2, "hole_barrier_eV": 0.2, "interface_dipole_eV": 0.22, "shortest_distance_across_A": 0.04}, "definitions": {"electron_barrier_eV": "The substrate's conduction edge less the Fermi level.", "hole_barrier_eV": "The Fermi level less the substrate's valence edge.", "work_of_separation_J_per_m2": "The energy to part the interface into two relaxed slabs, with the film still strained.", "shortest_distance_across_A": "The shortest distance between an atom of the substrate and one of the film.", "interface_dipole_eV": "How far joining raises the film's levels against the substrate's, from where a common vacuum level puts them.", "standard_errors": "Rough allowances for tied endings, a field in a slab, charge in r²SCAN's bands or a semimetal's gap on the k-mesh. They aren't statistical, and leave out the method's own error."}, "search": ["the learned potential PET-MAD, with D3's dispersion, relaxed 32 placings of 2 pairs of endings, and has a work of separation of 1.83 J/m² for this one", "InSb(100) is made neutral by a partly filled outer plane, and ends, before relaxing and in 2 cells of its face, in In, Sb₂ at 1.6 Å", "TiAl ends, before relaxing and in one cell of its face, in TiAl, TiAl at 2.0 Å", "TiAl's (110) is (100) on the fcc-like axes that are often used for it"], "other_endings": null, "bonding": "shortest distance across 2.68 Å (Ti–Sb, the film's atom first); contacts within 1.17 times their covalent radii and 0.7 Å of both atoms' shortest: Ti–Sb 9.4 per nm² at 2.68–3.44 Å, Al–Sb 7.0 per nm² at 2.70–2.92 Å, Ti–In 4.7 per nm² at 2.95–3.07 Å, Al–In 3.5 per nm² at 3.01–3.07 Å", "structure": {"cell_A": [[0.0, 9.231, 0.0], [-9.231, 0.0, 0.0], [0.0, 0.0, 44.8]], "symbols": "In Sb Sb In In Sb Sb In In Sb Sb In In Sb Sb In In Sb Sb In In Sb Sb In In Sb Sb In In Sb Sb In In Sb Sb In In Sb Sb In In Sb Sb In In Sb Sb In In Sb Sb In In Sb Sb In Ti Al Ti Al Ti Al Ti Al Ti Al Ti Al Ti Al Ti Al Ti Al Ti Al Ti Al Ti Al Ti Al Ti Al Ti Al Ti Al Ti Al Ti Al Ti Al Ti Al Ti Al Ti Al Ti Al Ti Al Ti Al Ti Al Ti Al Ti Al Ti Al Ti Al", "substrate_atoms": 56, "positions_from_the_learned_potential_A": [[-2.29, 6.9, 6.68], [-0.36, 2.31, 6.66], [-8.83, 6.92, 6.66], [-9.23, 9.23, 8.36], [-9.23, 4.61, 8.35], [-6.92, 4.6, 10.01], [-2.3, 4.63, 10.01], [-2.31, 6.92, 11.63], [-2.31, 2.31, 11.63], [-9.23, 2.31, 13.26], [-9.23, 6.92, 13.26], [-0.0, 0.0, 14.89], [0.0, 4.62, 14.89], [-6.92, 4.62, 16.52], [-2.31, 4.62, 16.52], [-6.92, 2.31, 18.15], [-2.31, 2.31, 18.15], [-0.0, 2.31, 19.79], [0.0, 6.92, 19.79], [-0.0, 0.0, 21.42], [0.0, 4.62, 21.42], [-6.9, 4.65, 22.99], [-2.36, 4.6, 23.03], [-6.74, 2.36, 24.64], [-6.99, 6.91, 24.75], [-9.09, 3.13, 26.22], [-0.78, 9.07, 26.96], [-9.17, 6.1, 26.38], [-6.9, 2.29, 6.68], [-4.98, 6.92, 6.66], [-4.21, 2.31, 6.66], [-4.61, 4.61, 8.36], [-4.61, 9.23, 8.35], [-2.3, 9.22, 10.01], [-6.92, 0.01, 10.01], [-6.92, 2.31, 11.63], [-6.92, 6.92, 11.63], [-4.62, 6.92, 13.26], [-4.62, 2.31, 13.26], [-4.62, 4.62, 14.89], [-4.62, 0.0, 14.89], [-2.31, 0.0, 16.52], [-6.92, 0.0, 16.52], [-2.31, 6.92, 18.15], [-6.92, 6.92, 18.15], [-4.62, 6.92, 19.79], [-4.62, 2.31, 19.79], [-4.62, 4.62, 21.42], [-4.62, 0.0, 21.42], [-2.26, 0.02, 23.08], [-6.94, 9.23, 23.07], [-2.14, 6.89, 24.69], [-2.28, 2.37, 24.77], [-4.52, 7.58, 26.25], [-5.31, 4.41, 26.61], [-4.49, 1.44, 26.37], [-6.34, 7.1, 38.12], [-3.57, 8.02, 38.14], [-7.26, 5.25, 36.21], [-4.49, 6.17, 36.26], [-6.34, 7.09, 34.3], [-5.42, 4.32, 34.3], [-7.27, 5.26, 32.42], [-4.5, 6.17, 32.39], [-6.37, 7.09, 30.49], [-5.43, 4.31, 30.49], [-7.3, 5.18, 28.48], [-4.56, 6.15, 28.68], [-2.65, 5.25, 38.12], [-9.11, 6.17, 38.14], [-3.57, 3.4, 36.21], [-0.8, 4.32, 36.26], [-2.65, 5.25, 34.3], [-1.72, 2.48, 34.3], [-3.55, 3.4, 32.42], [-0.8, 4.33, 32.4], [-2.67, 5.24, 30.49], [-1.71, 2.48, 30.47], [-3.56, 3.41, 28.56], [-0.82, 4.34, 28.64], [-8.19, 3.41, 38.12], [-5.42, 4.33, 38.14], [-9.11, 1.55, 36.21], [-6.34, 2.48, 36.26], [-8.19, 3.4, 34.3], [-7.26, 0.63, 34.3], [-9.11, 1.55, 32.39], [-6.33, 2.48, 32.41], [-8.15, 3.43, 30.53], [-7.25, 0.63, 30.47], [-8.99, 1.72, 28.6], [-6.3, 2.47, 28.6], [-4.49, 1.56, 38.12], [-1.72, 2.48, 38.14], [-5.42, 8.94, 36.21], [-2.65, 0.63, 36.26], [-4.49, 1.56, 34.3], [-3.57, 8.02, 34.3], [-5.42, 8.94, 32.4], [-2.63, 0.62, 32.38], [-4.49, 1.57, 30.53], [-3.58, 8.02, 30.46], [-5.4, 8.94, 28.54], [-2.71, 0.69, 28.66], [-0.8, 8.94, 38.12], [-7.26, 0.63, 38.14], [-1.73, 7.09, 36.21], [-8.19, 8.02, 36.26], [-0.8, 8.94, 34.3], [-9.11, 6.17, 34.3], [-1.73, 7.1, 32.39], [-8.2, 8.02, 32.38], [-0.79, 8.92, 30.43], [-9.13, 6.18, 30.44], [-1.86, 6.98, 28.5], [-8.1, 7.96, 28.58]], "relaxed_positions_A": [[-2.29, 6.9, 6.68], [-0.36, 2.31, 6.66], [-8.83, 6.92, 6.66], [-9.23, 9.23, 8.36], [-9.23, 4.61, 8.35], [-6.92, 4.6, 10.01], [-2.3, 4.63, 10.01], [-2.31, 6.92, 11.63], [-2.31, 2.31, 11.63], [-9.23, 2.31, 13.26], [-9.23, 6.92, 13.26], [0.0, 0.0, 14.89], [0.0, 4.62, 14.89], [-6.92, 4.62, 16.52], [-2.31, 4.62, 16.52], [-6.92, 2.31, 18.15], [-2.31, 2.31, 18.15], [0.0, 2.31, 19.79], [0.0, 6.92, 19.79], [0.0, 0.0, 21.42], [0.0, 4.62, 21.42], [-6.9, 4.64, 23.01], [-2.35, 4.6, 23.04], [-6.69, 2.3, 24.6], [-6.94, 6.89, 24.8], [-8.99, 3.11, 26.27], [-0.76, 9.1, 26.98], [-9.18, 6.08, 26.35], [-6.9, 2.29, 6.68], [-4.98, 6.92, 6.66], [-4.21, 2.31, 6.66], [-4.61, 4.61, 8.36], [-4.61, 9.23, 8.35], [-2.3, 9.22, 10.01], [-6.92, 0.01, 10.01], [-6.92, 2.31, 11.63], [-6.92, 6.92, 11.63], [-4.62, 6.92, 13.26], [-4.62, 2.31, 13.26], [-4.62, 4.62, 14.89], [-4.62, 0.0, 14.89], [-2.31, 0.0, 16.52], [-6.92, 0.0, 16.52], [-2.31, 6.92, 18.15], [-6.92, 6.92, 18.15], [-4.62, 6.92, 19.79], [-4.62, 2.31, 19.79], [-4.62, 4.62, 21.42], [-4.62, 0.0, 21.42], [-2.25, 0.05, 23.1], [-6.95, 9.17, 23.06], [-2.11, 6.9, 24.69], [-2.25, 2.4, 24.82], [-4.45, 7.64, 26.29], [-5.36, 4.42, 26.66], [-4.48, 1.49, 26.37], [-6.36, 7.11, 38.15], [-3.59, 8.03, 38.17], [-7.28, 5.25, 36.24], [-4.51, 6.18, 36.29], [-6.36, 7.1, 34.34], [-5.43, 4.33, 34.34], [-7.29, 5.27, 32.46], [-4.52, 6.18, 32.41], [-6.4, 7.08, 30.51], [-5.44, 4.32, 30.51], [-7.35, 5.14, 28.46], [-4.6, 6.15, 28.68], [-2.67, 5.26, 38.15], [-9.13, 6.18, 38.17], [-3.59, 3.41, 36.24], [-0.82, 4.33, 36.29], [-2.66, 5.26, 34.34], [-1.74, 2.49, 34.34], [-3.57, 3.4, 32.46], [-0.82, 4.34, 32.42], [-2.69, 5.26, 30.51], [-1.73, 2.49, 30.49], [-3.56, 3.42, 28.56], [-0.84, 4.34, 28.66], [-8.2, 3.41, 38.15], [-5.43, 4.33, 38.17], [-9.13, 1.56, 36.24], [-6.36, 2.48, 36.29], [-8.2, 3.41, 34.34], [-7.28, 0.64, 34.34], [-9.13, 1.54, 32.42], [-6.35, 2.48, 32.43], [-8.16, 3.44, 30.58], [-7.26, 0.63, 30.49], [-9.02, 1.72, 28.67], [-6.31, 2.48, 28.62], [-4.51, 1.57, 38.15], [-1.74, 2.49, 38.17], [-5.44, 8.95, 36.24], [-2.67, 0.64, 36.29], [-4.51, 1.56, 34.34], [-3.59, 8.02, 34.34], [-5.43, 8.94, 32.43], [-2.65, 0.63, 32.41], [-4.49, 1.58, 30.56], [-3.59, 8.03, 30.47], [-5.39, 8.96, 28.56], [-2.7, 0.69, 28.67], [-0.82, 8.95, 38.15], [-7.28, 0.64, 38.17], [-1.74, 7.1, 36.24], [-8.2, 8.02, 36.29], [-0.82, 8.95, 34.34], [-9.13, 6.18, 34.34], [-1.75, 7.12, 32.43], [-8.21, 8.03, 32.41], [-0.81, 8.91, 30.47], [-9.15, 6.18, 30.46], [-1.89, 6.97, 28.48], [-8.14, 7.95, 28.59]], "largest_force_eV_per_A": 0.02}, "notes_on_the_results": {"warnings": ["InSb's bare levels, and so the dipole, are those of its partly filled plane, and may be far from a real surface's. So may the line-up, where the crystals hardly bond.", "Spin–orbit coupling may close or invert InSb's gap, so its edges may be out by a few tenths of an eV.", "The Fermi level has reached r²SCAN's own conduction band, whose carriers hold it back, so the barriers are less sure. The edges are read just behind the relaxed atoms.", "The joined cell has rearranged, moving an atom of Sb in InSb by 2.4 Å, and another search could end elsewhere.", "Alone, the slab of InSb has rearranged, moving an atom of In by 1.4 Å. Its bare levels are that slab's, and the work is measured against it.", "The comparison with measurements had no search of the whole zone, and took every spin–orbit shift from r²SCAN, so it doesn't test how the edges of InSb are found here.", "Another pair of endings ties with the first, in this ranking or in the potential's alone, so its values could have come first."], "why_null": "Values of other_endings that aren't known to be sound are left out."}, "run_times": ["structure search with the learned potential PET-MAD and D3 (116 atoms): 282 s on 16 vCPUs (AMD EPYC).", "r²SCAN+rVV10 potentials and edges of a bulk crystal in our DFT code (2 atoms): 5 s on 16 vCPUs (AMD EPYC).", "HSE06 band edges of a bulk crystal in our DFT code (2 atoms): 6 s on 16 vCPUs (AMD EPYC).", "r²SCAN+rVV10 relaxation of a slab in our DFT code, 5 runs (56 to 116 atoms): 27 to 421 s each on 16 vCPUs (AMD EPYC, Intel Xeon).", "r²SCAN+rVV10 single point of a slab in our DFT code, 5 runs (56 to 116 atoms): 32 to 389 s each on 16 vCPUs (AMD EPYC, Intel Xeon).", "HSE06 band edges of InSb, at listed points and over the zone, in our DFT code (2 atoms): 8 s on 16 vCPUs (AMD EPYC).", "HSE06 band edges of InSb over the zone, without and with spin–orbit coupling, each started from r²SCAN, in our DFT code (2 atoms): 74 s on 16 vCPUs (Intel Xeon)."]}